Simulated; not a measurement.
{"formula": "RbRhF6", "space_group": "R-3", "property": "effective masses", "method": {"name": "r²SCAN without spin–orbit coupling or phonons, as the bare bands' conductivity masses, averaged over each edge's carriers at 300 K", "program": "The DFT code and BoltzTraP2 26.3.1"}, "notes": ["A carrier's mass is the harmonic mean over directions.", "The distance to the next band is the least at one k-point, among the states within 0.1 eV of the edge.", "The masses are averaged over magnetic domains.", "The moments are held in their order, which a real crystal may have lost at 300 K. Another order, even of nearly the same energy, can halve or double a heavy mass.", "Values are capped at 50 mₑ. A heavier mass is only rough, and the interpolation's noise can make it far too light.", "The remaining notes are on the crystal's structure and ground state.", "r²SCAN can choose the wrong magnetic order, or give one to a crystal that really has none."], "caution": "Some of these results are doubtful; see the notes after them.", "values": {"electron_mass_mₑ": 38, "electron_masses_by_direction_mₑ": {"in the ab plane": 35, "along c": 46}, "electron_density_of_states_mass_mₑ": 19, "effective_density_of_conduction_states_at_300_K_per_cm3": 2.1e+21, "distance_to_the_next_conduction_band_of_its_spin_eV": 0.0, "hole_mass_mₑ": 46, "hole_masses_by_direction_mₑ": {"in the ab plane": "over 50", "along c": 20}, "hole_density_of_states_mass_mₑ": 26, "effective_density_of_valence_states_at_300_K_per_cm3": 3.4e+21, "distance_to_the_next_valence_band_of_its_spin_eV": 0.53}, "structure": {"cell": {"a": 7.571, "c": 7.517}, "sites": [["Rb", "3a", 0, 0, 0], ["Rh", "3b", 0, 0, 0.5], ["F", "18f", 0.0567, 0.223, 0.6446]], "relaxed_in": "r²SCAN", "starting_structure": "a guess, made by putting other elements into another crystal's structure, and relaxing or resizing it with learned potentials"}, "ground_state": {"method": "r²SCAN", "program": "dft", "energy_above_hull_meV_per_atom": 0, "magnetic_order": "antiferromagnetic"}, "notes_on_the_results": {"notes": ["Holes: 130 mₑ in the ab plane and 20.2 along c, with a harmonic mean of 46.1. Their density-of-states mass, with all bands and valleys, is 26.5 mₑ. At the edge's own wavevector, the next band of its spin lies 0.56 eV lower. Among the states within 0.1 eV of the edge, that vertical distance falls to about 0.53 eV.", "The gap of these bands, 0.37 eV, is well under HSE06's, 2.05, so their edges may be other states than the real ones, or have other shapes.", "The magnetic cell is twice as large as the crystal's primitive cell. That folds the bands, so the next band can be the same one, brought from another wavevector.", "The remaining notes are on the crystal's structure and ground state.", "In its magnetic order, a distortion strains the crystal by up to 1.1% and shifts atoms by up to 0.03 Å, which is averaged out in the structure that is given.", "Without a U, the gap in r²SCAN of a compound with moments on an open d shell can be several times too narrow.", "The ground state leaves out spin–orbit coupling, which is strong on Rh, and can change or remove the moments, and with them the order and any gap."], "on_the_method": {"known_error": "We have no test on magnets or on bands as narrow as its electrons' and holes', whose masses depend strongly on the functional, and whose real carriers often hop as small polarons."}}, "run_times": {"this_property": ["r²SCAN single point with band energies, 5 runs (16 atoms, 216 k-points, spin-polarised): from 13 s (bands at 1 k-point) to 29 s (bands at 106 k-points) on 16 vCPUs, summing to 1.8 min.", "BoltzTraP2, band interpolation and Boltzmann transport (16 atoms, 6 bands, 267 irreducible k-points): 4 s on 4 vCPUs (Intel Xeon).", "Together these used 29 vCPU-minutes."]}}